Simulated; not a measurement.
{"material": "P6₃/mmc Nb₂AlC(0001) on P-4m2 AlInP₂(112) [zincblende (110)]", "family": "metals on semiconductors and insulators", "design": {"substrate": "AlInP2", "film": "Nb2AlC", "fit": 1}, "method": "One abrupt interface between two stoichiometric slabs in vacuum, at 0 K, with the film strained to the substrate. Indices are on the axes of each space group's standard setting. Each crystal was relaxed beforehand in r²SCAN+rVV10 in VASP. The learned potential PET-MAD ranked its faces and endings, and with D3 chose the arrangement, and but for magnetic metals and some other magnets set the film's thinning and inner displacements and each slab's far face, which DFT holds as they are. r²SCAN+rVV10 in our DFT code (PAW, 480 eV, dipole correction) relaxed up to 6 Å on each side of the interface, and the same atoms of each slab alone, for up to three pairs of endings. The values are those of the pair with the highest work of separation less the cost of its two cuts, which is the potential's less what the bare slabs gain in DFT. Band edges are those of the unstrained bulk crystals in HSE06, plus any spin–orbit shift from r²SCAN in VASP, lined up by the atoms' potentials in each slab's middle, and followed to the interface along any field there.", "check_against_measurements": {"summary": "The barriers were compared with published measurements on 249 pairs, whatever face was measured and with a pair's two barriers related by its measured gap, and were 0.45 eV off for electrons and 0.53 for holes (root mean square), with the largest misses on wide gaps. Their differences between two substrates under one metal beat predicting none, though for electrons only narrowly without the gaps of over 5 eV, but those between two metals on one substrate didn't: they were 0.44 eV off against 0.38, though 70% of those measured at 0.2 eV or more had the right sign. The works were compared with those of 62 pairs, mostly from liquid drops on ceramics or glass and then raised by 28% (the median by which the solid metals' calculated surface energies exceed their liquids' measured surface tensions), and were 0.76 J/m² too high on average, most of all on nitrides, SiC and diamond, and their differences were worse than predicting none (1.04 against 0.54 J/m²). The dipole is unchecked. Where two metals' barriers were calculated to differ by 0.65 eV or more, the measured difference was typically a third of that, so a ranking of metals is the calculation's, and may not hold in real contacts. The 25 electron barriers that were calculated at 0.6 eV or less, with 1.5 eV or more for holes, were 0.5 eV too low on average. About a fifth of the library was added after this comparison: most of its magnets, ordered alloys and semimetals, every crystal of over 24 atoms, and those with Pr, Nd or a noble gas. Eleven electron barriers with those metals, seven of them Cr's, were then 0.77 eV off, or 0.43 without Cr on BN, which was 2.2 eV too low. Three more were stopped unfinished.", "properties": {"electron barrier": {"bar": "missed, with an error in a change of substrate of 0.63 eV, against a bar of 0.40 and 1.31 for predicting no change", "least_change_taken_as_resolved": "0.65 eV"}, "hole barrier": {"bar": "missed, with an error in a change of substrate of 0.80 eV, against a bar of 0.40 and 1.71 for predicting no change", "least_change_taken_as_resolved": "0.8 eV"}}, "failed": {"a barrier's change between two metals on one substrate": "an error of 0.44 eV, against a bar of 0.40 and 0.38 for predicting no change", "work of separation": "an error in a change of 1.04 J/m², against a bar of 0.45 and 0.54 for predicting no change"}}, "known_limit": "Against measurements of liquid metals on crystals with a gap, this method's works of separation did worse than predicting no change. They are those of ideal, clean faces, and can be many times the measured ones, above all on diamond, SiC and nitrides.", "warnings": ["AlInP₂ is a small ordered cell, which stands for a crystal whose mixed atoms are usually disordered. Its gap and band edges may differ from a random one's by a few tenths of an eV.", "Nothing tests how far the two crystals would react in time, or whether this interface could be grown. Other faces, endings or oxygen contents can give very different values."], "caution": "Some of these results are doubtful; see the notes after them.", "substrate": {"formula": "AlInP2", "space_group": "P-4m2", "lattice_lengths_A": [4.0, 4.0, 5.688], "face": "(112)", "cells_in_the_ending": 1, "outer_planes_before_relaxing": "AlInP₂, AlInP₂ at 2.1 Å", "on_the_relaxed_bare_face": "each element's outermost atom lies at a depth of 0.0 Å for P, 0.7 Å for In and 0.7 Å for Al", "hse06_gap_eV": 2.19, "r2scan_rvv10_gap_without_spin_orbit_coupling_eV": 1.84, "spin_orbit_coupling_included": true, "bare_ionisation_energy_eV": 5.84, "bare_electron_affinity_eV": 3.65}, "film": {"formula": "Nb2AlC", "space_group": "P6_3/mmc", "lattice_lengths_A": [3.097, 3.097, 13.922], "face": "(0001)", "cells_in_the_ending": 1, "outer_planes_before_relaxing": "Nb, C at 1.3 Å, Nb at 2.5 Å", "on_the_relaxed_bare_face": "each element's outermost atom lies at a depth of 0.0 Å for Nb, 1.2 Å for C and 4.7 Å for Al", "note": "The lattice lengths are the unstrained crystal's, and the bare levels the strained film's.", "bare_work_function_eV": 4.84}, "fit": "11 cells of Nb₂AlC(0001) on 2 of AlInP₂(112), with [5-4-10] along [11-1], in 90.7 Å² and 160 atoms; the film is strained by +2.8% and −3.4% in the plane and +0.5% along its normal", "values": {"electron_barrier_eV": 0.62, "hole_barrier_eV": 1.56, "work_of_separation_J_per_m2": 3.13, "shortest_distance_across_A": 2.47, "interface_dipole_eV": 0.56}, "standard_errors": {}, "definitions": {"electron_barrier_eV": "The substrate's conduction edge less the Fermi level.", "hole_barrier_eV": "The Fermi level less the substrate's valence edge.", "work_of_separation_J_per_m2": "The energy to part the interface into two relaxed slabs, with the film still strained.", "shortest_distance_across_A": "The shortest distance between an atom of the substrate and one of the film.", "interface_dipole_eV": "How far joining raises the film's levels against the substrate's, from where a common vacuum level puts them."}, "search": ["the learned potential PET-MAD, with D3's dispersion, relaxed 64 placings of 2 pairs of endings, and has a work of separation of 3.22 J/m² for this one", "AlInP₂ ends, before relaxing and in one cell of its face, in AlInP₂, AlInP₂ at 2.1 Å", "Nb₂AlC ends, before relaxing and in one cell of its face, in Nb, C at 1.3 Å, Nb at 2.5 Å", "AlInP₂'s indices are on its ordered cell's axes, and its (112) is the (110) face of its parent zincblende"], "other_endings": [], "bonding": "shortest distance across 2.47 Å (Nb–P, the film's atom first); contacts within 1.17 times their covalent radii and 0.7 Å of both atoms' shortest: Nb–P 13.2 per nm² at 2.47–2.76 Å, Nb–Al 5.5 per nm² at 2.61–2.88 Å, Nb–In 6.6 per nm² at 2.79–3.10 Å", "structure": {"cell_A": [[0.0, 8.022, 0.0], [-11.313, 0.0, 0.0], [0.0, 0.0, 44.8]], "symbols": "P In Al P P In Al P P In Al P P In Al P P In Al P P In Al P P In Al P P In Al P P In Al P P In Al P P In Al P P In Al P P In Al P P In Al P P In Al P P In Al P P In Al P P In Al P Al Nb C Nb Al Nb C Nb Al Nb C Nb Al Nb C Nb Al Nb C Nb Al Nb C Nb Al Nb C Nb Al Nb C Nb Al Nb C Nb Al Nb C Nb Al Nb C Nb Al Nb C Nb Al Nb C Nb Al Nb C Nb Al Nb C Nb Al Nb C Nb Al Nb C Nb Al Nb C Nb Al Nb C Nb Al Nb C Nb Al Nb C Nb Al Nb C Nb", "substrate_atoms": 72, "positions_from_the_learned_potential_A": [[-1.48, 5.84, 7.29], [-6.05, 7.99, 7.97], [-0.42, 3.91, 8.01], [-1.68, 2.04, 7.45], [-4.26, 3.85, 9.49], [-2.83, 5.94, 9.46], [-2.84, 1.95, 9.51], [-4.23, 0.02, 9.68], [-1.43, 1.86, 11.46], [-5.68, 3.96, 11.61], [-5.67, 7.96, 11.6], [-1.46, 6.05, 11.63], [-4.24, 7.88, 13.49], [-2.83, 1.95, 13.58], [-2.83, 5.96, 13.58], [-4.24, 4.05, 13.67], [-1.41, 5.88, 15.49], [-5.66, 7.98, 15.58], [-5.66, 3.97, 15.58], [-1.41, 2.05, 15.67], [-4.24, 3.89, 17.5], [-2.83, 5.98, 17.59], [-2.83, 1.97, 17.59], [-4.24, 0.06, 17.68], [-1.41, 1.86, 19.55], [-5.71, 3.94, 19.52], [-5.69, 0.01, 19.52], [-1.43, 6.05, 19.77], [-4.24, 8.01, 21.35], [-2.69, 2.05, 21.75], [-2.99, 6.02, 21.6], [-4.29, 4.04, 21.56], [-2.7, 6.12, 23.97], [-5.4, 7.77, 23.51], [-5.28, 3.73, 23.66], [-1.57, 2.95, 23.93], [-7.13, 5.84, 7.29], [-0.39, 7.99, 7.97], [-6.08, 3.91, 8.01], [-7.33, 2.04, 7.45], [-9.92, 3.85, 9.49], [-8.49, 5.94, 9.46], [-8.5, 1.95, 9.51], [-9.89, 0.02, 9.68], [-7.09, 1.86, 11.46], [-0.03, 3.96, 11.61], [-0.02, 7.96, 11.6], [-7.11, 6.05, 11.63], [-9.9, 7.88, 13.49], [-8.48, 1.95, 13.58], [-8.48, 5.96, 13.58], [-9.9, 4.05, 13.67], [-7.07, 5.88, 15.49], [-0.0, 7.98, 15.58], [-0.0, 3.97, 15.58], [-7.07, 2.05, 15.67], [-9.9, 3.89, 17.5], [-8.48, 5.98, 17.59], [-8.48, 1.97, 17.59], [-9.9, 0.06, 17.68], [-7.13, 1.86, 19.52], [-0.01, 3.96, 19.57], [-0.02, 7.97, 19.57], [-7.03, 6.09, 19.69], [-9.91, 7.84, 21.48], [-8.46, 1.9, 21.68], [-8.41, 5.98, 21.6], [-9.77, 4.06, 21.56], [-7.57, 5.87, 23.86], [-11.16, 7.38, 23.58], [-10.73, 4.42, 23.64], [-7.07, 1.83, 23.85], [-6.88, 1.5, 37.51], [-8.26, 2.69, 35.29], [-6.54, 3.16, 34.05], [-6.88, 1.45, 32.79], [-8.25, 2.65, 30.55], [-6.86, 1.46, 28.32], [-6.56, 3.18, 27.03], [-8.3, 2.7, 25.83], [-8.94, 7.33, 37.51], [-10.31, 0.5, 35.29], [-8.6, 0.97, 34.05], [-8.94, 7.28, 32.79], [-10.3, 0.46, 30.55], [-8.91, 7.29, 28.32], [-8.54, 1.0, 27.09], [-10.3, 0.51, 26.02], [-7.91, 4.41, 37.51], [-9.29, 5.61, 35.29], [-7.57, 6.08, 34.05], [-7.91, 4.36, 32.79], [-9.27, 5.56, 30.55], [-7.9, 4.37, 28.32], [-7.59, 6.11, 27.09], [-9.28, 5.62, 25.78], [-0.71, 0.04, 37.51], [-2.09, 1.23, 35.29], [-0.37, 1.7, 34.05], [-0.71, 8.01, 32.79], [-2.08, 1.19, 30.55], [-0.73, 8.0, 28.34], [-0.42, 1.69, 27.11], [-2.05, 1.25, 25.78], [-11.0, 5.14, 37.51], [-1.06, 6.34, 35.29], [-10.65, 6.81, 34.05], [-10.99, 5.09, 32.79], [-1.05, 6.29, 30.55], [-11.0, 5.09, 28.34], [-10.63, 6.78, 27.12], [-1.03, 6.33, 25.85], [-9.97, 2.23, 37.51], [-0.03, 3.42, 35.29], [-9.63, 3.89, 34.05], [-9.97, 2.18, 32.79], [-0.02, 3.38, 30.55], [-9.97, 2.19, 28.35], [-9.63, 3.92, 27.11], [-0.03, 3.38, 25.93], [-3.8, 0.77, 37.51], [-5.17, 1.96, 35.29], [-3.45, 2.43, 34.05], [-3.8, 0.72, 32.79], [-5.16, 1.92, 30.55], [-3.79, 0.73, 28.29], [-3.45, 2.42, 26.98], [-5.22, 1.97, 25.8], [-2.77, 5.87, 37.51], [-4.14, 7.06, 35.29], [-2.43, 7.53, 34.05], [-2.77, 5.82, 32.79], [-4.13, 7.02, 30.55], [-2.77, 5.79, 28.31], [-2.4, 7.53, 27.08], [-4.07, 7.06, 25.87], [-1.74, 2.96, 37.51], [-3.12, 4.15, 35.29], [-1.4, 4.62, 34.05], [-1.74, 2.9, 32.79], [-3.1, 4.11, 30.55], [-1.77, 2.9, 28.32], [-1.42, 4.61, 27.05], [-3.09, 4.16, 25.69], [-5.86, 6.6, 37.51], [-7.23, 7.79, 35.29], [-5.51, 0.24, 34.05], [-5.85, 6.55, 32.79], [-7.22, 7.75, 30.55], [-5.85, 6.57, 28.3], [-5.53, 0.26, 27.05], [-7.23, 7.8, 25.72], [-4.83, 3.68, 37.51], [-6.2, 4.88, 35.29], [-4.48, 5.35, 34.05], [-4.82, 3.63, 32.79], [-6.19, 4.84, 30.55], [-4.8, 3.63, 28.28], [-4.48, 5.35, 27.05], [-6.24, 4.94, 25.87]], "relaxed_positions_A": [[-1.48, 5.84, 7.29], [-6.05, 7.99, 7.97], [-0.42, 3.91, 8.01], [-1.68, 2.04, 7.45], [-4.26, 3.85, 9.49], [-2.83, 5.94, 9.46], [-2.84, 1.95, 9.51], [-4.23, 0.02, 9.68], [-1.43, 1.86, 11.46], [-5.68, 3.96, 11.61], [-5.67, 7.96, 11.6], [-1.46, 6.05, 11.63], [-4.24, 7.88, 13.49], [-2.83, 1.95, 13.58], [-2.83, 5.96, 13.58], [-4.24, 4.05, 13.67], [-1.41, 5.88, 15.49], [-5.66, 7.98, 15.58], [-5.66, 3.97, 15.58], [-1.41, 2.05, 15.67], [-4.24, 3.89, 17.5], [-2.83, 5.98, 17.59], [-2.83, 1.97, 17.59], [-4.24, 0.06, 17.68], [-1.42, 1.87, 19.55], [-5.71, 3.94, 19.54], [-5.67, 0.0, 19.53], [-1.46, 6.06, 19.79], [-4.24, 8.1, 21.39], [-2.68, 2.13, 21.76], [-3.03, 6.08, 21.65], [-4.31, 4.09, 21.6], [-2.75, 6.16, 24.03], [-5.38, 7.96, 23.57], [-5.17, 3.85, 23.76], [-1.64, 2.91, 24.02], [-7.13, 5.84, 7.29], [-0.39, 7.99, 7.97], [-6.08, 3.91, 8.01], [-7.33, 2.04, 7.45], [-9.92, 3.85, 9.49], [-8.49, 5.94, 9.46], [-8.5, 1.95, 9.51], [-9.89, 0.02, 9.68], [-7.09, 1.86, 11.46], [-0.03, 3.96, 11.61], [-0.02, 7.96, 11.6], [-7.11, 6.05, 11.63], [-9.9, 7.88, 13.49], [-8.48, 1.95, 13.58], [-8.48, 5.96, 13.58], [-9.9, 4.05, 13.67], [-7.07, 5.88, 15.49], [0.0, 7.98, 15.58], [0.0, 3.97, 15.58], [-7.07, 2.05, 15.67], [-9.9, 3.89, 17.5], [-8.48, 5.98, 17.59], [-8.48, 1.97, 17.59], [-9.9, 0.06, 17.68], [-7.11, 1.85, 19.49], [-0.02, 3.97, 19.59], [-0.02, 7.96, 19.6], [-7.02, 6.09, 19.68], [-9.92, 7.8, 21.49], [-8.39, 1.81, 21.67], [-8.38, 5.97, 21.62], [-9.69, 4.0, 21.52], [-7.59, 5.95, 23.9], [-11.0, 7.12, 23.65], [-10.29, 4.09, 23.74], [-7.22, 1.94, 23.94], [-6.97, 1.54, 37.62], [-8.35, 2.74, 35.39], [-6.63, 3.21, 34.15], [-6.97, 1.49, 32.89], [-8.33, 2.69, 30.66], [-6.97, 1.53, 28.39], [-6.66, 3.25, 27.13], [-8.41, 2.77, 25.93], [-9.03, 7.38, 37.62], [-10.4, 0.55, 35.39], [-8.69, 1.02, 34.15], [-9.03, 7.33, 32.89], [-10.39, 0.51, 30.66], [-9.01, 7.37, 28.41], [-8.67, 1.06, 27.16], [-10.42, 0.61, 26.04], [-8.0, 4.46, 37.62], [-9.38, 5.65, 35.39], [-7.66, 6.12, 34.15], [-8.0, 4.41, 32.89], [-9.36, 5.61, 30.66], [-8.0, 4.45, 28.42], [-7.68, 6.19, 27.18], [-9.34, 5.7, 25.84], [-0.8, 0.09, 37.62], [-2.18, 1.28, 35.39], [-0.46, 1.75, 34.15], [-0.8, 8.06, 32.89], [-2.16, 1.24, 30.66], [-0.82, 8.09, 28.43], [-0.51, 1.78, 27.2], [-2.19, 1.33, 25.9], [-11.09, 5.19, 37.62], [-1.15, 6.38, 35.39], [-10.74, 6.85, 34.15], [-11.08, 5.14, 32.89], [-1.14, 6.34, 30.66], [-11.08, 5.19, 28.42], [-10.73, 6.91, 27.18], [-1.17, 6.44, 25.94], [-10.06, 2.27, 37.62], [-0.12, 3.47, 35.39], [-9.71, 3.94, 34.15], [-10.05, 2.22, 32.89], [-0.11, 3.42, 30.66], [-10.06, 2.26, 28.45], [-9.74, 4.0, 27.2], [-0.14, 3.48, 26.0], [-3.89, 0.81, 37.62], [-5.26, 2.01, 35.39], [-3.54, 2.48, 34.15], [-3.88, 0.76, 32.89], [-5.25, 1.97, 30.66], [-3.91, 0.79, 28.4], [-3.55, 2.5, 27.1], [-5.33, 2.03, 25.87], [-2.86, 5.92, 37.62], [-4.23, 7.11, 35.39], [-2.52, 7.58, 34.15], [-2.86, 5.87, 32.89], [-4.22, 7.07, 30.66], [-2.86, 5.88, 28.42], [-2.52, 7.6, 27.2], [-4.18, 7.13, 25.95], [-1.83, 3.0, 37.62], [-3.21, 4.19, 35.39], [-1.49, 4.66, 34.15], [-1.83, 2.95, 32.89], [-3.19, 4.15, 30.66], [-1.86, 2.99, 28.41], [-1.5, 4.7, 27.16], [-3.17, 4.24, 25.81], [-5.94, 6.65, 37.62], [-7.32, 7.84, 35.39], [-5.6, 0.29, 34.15], [-5.94, 6.6, 32.89], [-7.31, 7.8, 30.66], [-5.95, 6.64, 28.41], [-5.63, 0.32, 27.13], [-7.32, 7.9, 25.78], [-4.92, 3.73, 37.62], [-6.29, 4.92, 35.39], [-4.57, 5.39, 34.15], [-4.91, 3.68, 32.89], [-6.28, 4.88, 30.66], [-4.91, 3.7, 28.36], [-4.58, 5.43, 27.13], [-6.35, 5.01, 25.95]], "largest_force_eV_per_A": 0.054}, "notes_on_the_results": {"warnings": ["The joined cell has rearranged, moving an atom of P in AlInP₂ by 1.4 Å, and another search could end elsewhere.", "The crystals have begun to react or mix, and the values include that. These atoms have lost at least half of their shortest bonds to their own crystal, and are bonded to the other: 1 P of AlInP₂ (from In to Nb)."]}, "run_times": ["structure search with the learned potential PET-MAD and D3 (160 atoms): 266 s on 16 vCPUs (Intel Xeon).", "r²SCAN+rVV10 potentials and edges of a bulk crystal in our DFT code (4 atoms): 5 s on 16 vCPUs (AMD EPYC).", "HSE06 band edges of a bulk crystal in our DFT code (4 atoms): 7 s on 16 vCPUs (AMD EPYC).", "r²SCAN+rVV10 relaxation of a slab in our DFT code, 3 runs (72 to 160 atoms): 65 to 930 s each on 16 vCPUs (Intel Xeon).", "r²SCAN+rVV10 single point of a slab in our DFT code, 3 runs (72 to 160 atoms): 43 to 820 s each on 16 vCPUs (AMD EPYC, Intel Xeon)."]}